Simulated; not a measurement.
{"reaction": "Ti(N(CH3)2)4 + TiCl4 → Ti(N(CH3)2)3Cl + Ti(N(CH3)2)Cl3", "what": "Exchange of ligands in the gas: N(CH3)2 on Ti changes places with Cl on the Ti of TiCl4.", "about": "One reaction of two uncharged molecules in the gas. The first is a precursor for atomic layer or chemical vapour deposition, a fragment of one or the product of its earlier exchanges, and the other a co-reactant, etchant, by-product or radical that it may meet. Such reactions run where doses overlap, and are only analogues of those on a surface. The reaction was listed by rule, so the same pair may react faster in another way, and its molecules may never have been made. Each is taken as a monomer, though some, such as BH3 and many of Al's, dimerise. Formulas show which atoms are joined, and no multiple bonds.", "method": {"program": "PySCF 2.15.1, in Gaussian basis sets with density fitting. Elements beyond Kr have scalar-relativistic core potentials, and lighter ones no relativity.", "search": "The learned potential OrbMol-v2 searched each molecule's shapes, conformers and spins. It sought the path from random guesses with the bonds half made, and by drawing the free molecules together, and followed each saddle down on both sides. Isomers of one complex are taken to interconvert freely.", "structures": "The lowest few forms of each molecule and the lowest path's saddles were relaxed in ωB97X-D3(BJ), in def2-TZVP with def2-SVP on C and H. So were that path's intermediates, and the reactants' complex and the deepest one where the potential binds them by over 34 kJ/mol, in one whole spin. That functional also gave the harmonic vibrations (by finite differences), the dipoles, the Mayer bond orders and the Hirshfeld charges, whose free atoms are spherical, spin-restricted Hartree–Fock ones.", "energies": "Single points on those structures in def2-TZVPD, with no counterpoise correction. ωB97M-V is the main method, and each molecule has the spin that is lowest in it. Open shells are unrestricted, and so is a singlet saddle, pair's complex or molecule with a partly filled d shell, where ωB97X-D3(BJ) finds that lower. Those states were tested for stability only in that functional, from which the others start. The d⁰ molecules of Cr, Ru and Os were tested too, unless a doubt says otherwise, but are taken as open shells only where all four functionals prefer that by 8 kJ/mol or more, since exact exchange favours it. Other singlet molecules are restricted and untested. r²SCAN has no exact exchange, and usually puts barriers too low. Spin–orbit coupling is left out, but for the levels of free O, OH and halogen atoms, which are from separate first-order PBE0 runs in our DFT code.", "thermal_terms": "Ideal gases at 1 bar, of rigid rotors with unscaled harmonic vibrations, each in one conformer. The entropy of modes under about 100 cm⁻¹ is damped by Grimme's formula. All the methods share these terms.", "rates": "Transition-state theory from the free reactants over each saddle, with Eckart's tunnelling. That is in series with their meeting, as hard spheres 5 Å across, and with the products' parting, by detailed balance with such a meeting (or for a single product, with its falling apart at kT/h). They're forward rates, in the limit of high pressure, with any complex in a steady state. An error of 10 kJ/mol changes one eightfold at 300 °C. The shared entropies' error can be tenfold too, and isn't in the spread."}, "known_errors": ["Against measurements on small molecules, ωB97M-V missed three of our five marks. Its reaction enthalpies are off by 7 kJ/mol on average (8%) in 27 cases with no transition metal, which passed, and by 20 (24%) in 14 with one, which missed. Its 16 rates of abstraction are off threefold on average, which passed. Its 12 other rates are off twentyfold, and their changes between like cases by 106%, which missed. The worst are its only two of transition metals: Ti(NMe2)4 with NH3 is ten million times too slow, for no known reason, and Fe(CO)4 with H2, which changes spin, 20,000 times too fast. Its 20 activation energies are off by 7 kJ/mol (42%), which missed. In that order CCSD(T), which lacks that Ti case, is off by 6%, 16%, elevenfold, eightfold and 21%. Four more cases have no calculated rate. Nearly all the rates are of silanes and germanes, and none is of Mo, W, Ru, Rh or Ir, nor of an exchange between centres, a silylation, an addition to an oxo or a transfer of O.", "In 47 random cases with a rate, most of them small, a separate search from other random starts gave one over ten times higher in 1 (2%), by 300,000 times, and over ten times lower in 2.", "DFT refines only the potential's lowest saddle for a stage, unless that fails. "], "molecules": {"Ti(N(CH3)2)4": {"spin": "singlet", "reacting_bonds": ["Ti–N 1.90 Å, order 0.96"], "dipole_D": 0.0, "symmetry_number": 2}, "TiCl4": {"spin": "singlet", "reacting_bonds": ["Ti–Cl 2.16 Å, order 1.20"], "dipole_D": 0.0, "symmetry_number": 12}, "Ti(N(CH3)2)3Cl": {"spin": "singlet", "reacting_bonds": ["Ti–Cl 2.28 Å, order 0.99"], "dipole_D": 3.66, "symmetry_number": 3}, "Ti(N(CH3)2)Cl3": {"spin": "singlet", "reacting_bonds": ["Ti–N 1.81 Å, order 1.24"], "dipole_D": 4.41, "symmetry_number": 1}}, "reaction_enthalpy_at_298_K_kJ_mol": {"ωB97M-V": -83.1, "PW6B95-D3(BJ)": -82.4, "PBE0-D3(BJ)": -81.0, "r²SCAN-D4": -79.9, "range": "3.2 kJ/mol, 4% of their mean size", "signs": "agree"}, "of_which_zero_point_kJ_mol": 3.8, "reaction_entropy_at_298_K_J_mol_K": 17.4, "ωB97M-V_reaction_free_energy_at_1_bar_kJ_mol": {"100 °C": -89.8, "200 °C": -91.9, "300 °C": -94.0, "400 °C": -96.2}, "paths": [{"whole_spin": "singlet", "tries": 272, "path": "The lowest found. A lower one may exist.", "stages": [{"no_barrier": "On the potential the free reactants can fall together into an intermediate with both the old and the new bonds with no barrier. ωB97X-D3(BJ) single points at 18 places on that approach, from +8 to -99 kJ/mol over those molecules in their lowest spins, show none over 4 kJ/mol, though one between two of them wouldn't show, and that functional and basis tend to bind more than ωB97M-V does."}, {"saddle_between": "an intermediate with both the old and the new bonds and the products' complex, by descents in DFT", "imaginary_mode_cm-1": "40i", "enthalpy_over_the_free_reactants_at_298_K_kJ_mol": {"ωB97M-V": -59.7, "PW6B95-D3(BJ)": -73.0, "PBE0-D3(BJ)": -55.3, "r²SCAN-D4": -48.5, "range": "24.5 kJ/mol, 41% of their mean size", "signs": "agree"}, "of_which_zero_point_kJ_mol": 13.6, "entropy_at_298_K_J_mol_K": -225.2, "parting": ["Ti–N 2.39 Å, order 0.22", "Ti–Cl 2.42 Å, order 0.70"], "forming": ["Ti–Cl 2.56 Å, order 0.45", "Ti–N 1.94 Å, order 0.92"], "other_bonds_between_the_two": ["Ti–Cl 3.07 Å, order 0.20"], "charge_on_the_first_reactants_atoms_e": 0.19, "structure_Å": "Ti 0.00 0.00 0.00; C 2.91 0.00 0.12; H 3.48 -0.79 -0.39; H 2.72 0.81 -0.59; H 3.55 0.41 0.93; N 1.67 -0.51 0.67; C 1.89 -1.51 1.69; H 0.93 -1.85 2.10; H 2.41 -2.39 1.28; H 2.51 -1.11 2.52; C 0.53 1.54 -2.76; H 0.74 1.61 -3.84; H 1.33 2.05 -2.20; H -0.41 2.05 -2.56; N 0.45 0.13 -2.34; C 1.66 -0.60 -2.81; H 1.63 -0.73 -3.90; H 1.72 -1.58 -2.33; H 2.56 -0.02 -2.57; C 1.09 2.67 0.89; H 1.90 2.03 1.26; H 0.67 3.22 1.75; H 1.52 3.43 0.21; N 0.06 1.88 0.23; C -1.10 2.71 -0.07; H -1.52 3.14 0.85; H -1.89 2.12 -0.56; H -0.83 3.55 -0.74; C -2.19 -1.45 1.56; H -2.31 -2.04 0.65; H -1.98 -2.15 2.40; H -3.16 -0.96 1.78; N -1.13 -0.46 1.44; C -1.06 0.34 2.65; H -1.96 0.97 2.78; H -0.18 1.01 2.64; H -0.97 -0.31 3.54; Ti -1.09 -0.92 -2.85; Cl -0.96 -2.76 -4.09; Cl -1.66 0.34 -4.60; Cl -0.41 -2.32 -1.00; Cl -2.68 -0.12 -1.50"}], "lowest_complexes_found": [{"what": "the products' complex", "enthalpy_over_the_free_reactants_at_298_K_kJ_mol": {"ωB97M-V": -115.3, "PW6B95-D3(BJ)": -125.6, "PBE0-D3(BJ)": -110.2, "r²SCAN-D4": -99.6, "range": "26.0 kJ/mol, 23% of their mean size", "signs": "agree"}, "entropy_at_298_K_J_mol_K": -231.7, "parting": ["Ti–N 2.33 Å, order 0.32", "Ti–Cl 4.75 Å, order 0.00"], "forming": ["Ti–Cl 2.31 Å, order 1.07", "Ti–N 1.96 Å, order 0.86"], "other_bonds_between_the_two": ["N–Ti 2.13 Å, order 0.54"], "charge_on_the_first_reactants_atoms_e": 0.37}, {"what": "an intermediate with both the old and the new bonds", "enthalpy_over_the_free_reactants_at_298_K_kJ_mol": {"ωB97M-V": -78.1, "PW6B95-D3(BJ)": -91.4, "PBE0-D3(BJ)": -75.5, "r²SCAN-D4": -63.9, "range": "27.5 kJ/mol, 36% of their mean size", "signs": "agree"}, "entropy_at_298_K_J_mol_K": -233.7, "parting": ["Ti–N 2.01 Å, order 0.70", "Ti–Cl 2.36 Å, order 0.72"], "forming": ["Ti–Cl 2.72 Å, order 0.41", "Ti–N 2.27 Å, order 0.43"], "other_bonds_between_the_two": ["N–Ti 2.35 Å, order 0.40"], "charge_on_the_first_reactants_atoms_e": 0.28}]}], "rates": {"°C": [100, 200, 300, 400], "log10_rate_constant_cm3_per_molecule_and_s": {"ωB97M-V": [-10.0, -11.3, -12.2, -12.8], "PW6B95-D3(BJ)": [-9.7, -10.0, -11.0, -11.8], "PBE0-D3(BJ)": [-10.5, -11.8, -12.6, -13.2], "r²SCAN-D4": [-11.3, -12.5, -13.2, -13.7], "range": [1.6, 2.5, 2.2, 1.9]}, "ωB97M-V_log10_chance_per_collision": [-0.4, -1.7, -2.7, -3.3], "ωB97M-V_limited_at_300_°C_by": "a saddle", "ωB97M-V_tunnelling_factor_at_the_highest_saddle": [1.0, 1.0, 1.0, 1.0]}, "doubts": ["Some of these results are doubtful; see the notes after them."], "notes_on_the_results": {"doubts": ["Its highest saddle lies below the free reactants in electronic energy, where transition-state theory overstates the rate."]}, "run_times": ["search over shapes, conformers and spins, with the learned potential OrbMol-v2, 2 runs (29 to 37 atoms): 112 to 115 s each on 16 vCPUs (AMD EPYC, Intel Xeon).", "ωB97X-D3(BJ) relaxations and vibrations, and single points in four functionals, in PySCF, 2 runs (29 to 37 atoms): 2,543 to 5,897 s each on 16 vCPUs (AMD EPYC, Intel Xeon).", "search over shapes, conformers and spins, with the learned potential OrbMol-v2, 2 runs (5 to 13 atoms): 18 to 34 s each on 4 vCPUs (AMD EPYC, Intel Xeon).", "ωB97X-D3(BJ) relaxations and vibrations, and single points in four functionals, in PySCF, 2 runs (5 to 13 atoms): 186 to 656 s each on 8 vCPUs (AMD EPYC).", "search for a reaction's path, with the learned potential OrbMol-v2, 2 runs (42 atoms): 3,030 to 5,384 s each on 16 vCPUs (AMD EPYC, Intel Xeon).", "ωB97X-D3(BJ) single points along a path, in PySCF (42 atoms): 2,513 s on 32 vCPUs (AMD EPYC).", "a saddle search in PySCF, with no result as it passed its time limit: 60,004 s on 32 vCPUs (AMD EPYC).", "ωB97X-D3(BJ) saddle search and vibrations, and single points in four functionals, in PySCF (42 atoms): 51,261 s on 60 vCPUs (Intel Xeon).", "ωB97X-D3(BJ) relaxation of a complex, its vibrations, and single points in four functionals, in PySCF, 3 runs (42 atoms): 21,158 to 24,721 s each on 32 vCPUs (AMD EPYC, Intel Xeon)."]}